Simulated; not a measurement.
{"material": "Pm-3m K₃AuO(110) on R3m GeTe(11-20)", "family": "junctions of semiconductors and insulators", "design": {"substrate": "GeTe", "film": "K3AuO", "fit": 1}, "method": "One abrupt interface between two stoichiometric slabs in vacuum, at 0 K, with the film strained to the substrate. Indices are on the axes of each space group's standard setting. Each crystal was relaxed beforehand in r²SCAN+rVV10 in VASP. The learned potential PET-MAD ranked its faces and endings, and with D3 chose the arrangement, and but for magnetic metals and some other magnets set the film's thinning and inner displacements and each slab's far face, which DFT holds as they are. r²SCAN+rVV10 in our DFT code (PAW, 480 eV, dipole correction) relaxed up to 6 Å on each side of the interface, and the same atoms of each slab alone, for up to three pairs of endings. The values are those of the pair with the highest work of separation less the cost of its two cuts, which is the potential's less what the bare slabs gain in DFT. Band edges are those of the unstrained bulk crystals in HSE06, plus any spin–orbit shift, lined up by the atoms' potentials in each slab's middle, and followed to the interface along any field there. The spin–orbit shifts of GeTe are HSE06's own, on that build. They're how far the whole zone's edges move, against the mean potential, when the coupling is turned on. The spin–orbit shifts of K₃AuO are from r²SCAN in VASP.", "check_against_measurements": {"summary": "The valence offsets were compared with published measurements on 103 pairs, whatever face was measured, and the conduction offsets on 40, many of them derived from measured gaps. They were 0.91 and 0.93 eV off (root mean square). Half of the valence offsets were within 0.38 eV, but 19 missed by over 1 eV, and the worst by 3.9 eV. Sorted afterwards, those with a face that is said to be made neutral by a partly filled plane, or with a warning of a field, did no better than predicting no change, and those with a gap of over 6 eV were about 1.2 eV off. The work and the dipole are unchecked. About a fifth of the library was added after this comparison: most of its magnets, ordered alloys and semimetals, every crystal of over 24 atoms, and those with Pr, Nd or a noble gas.", "properties": {"valence offset": {"bar": "missed, with a mean error in a change of 0.92 eV, against a bar of 0.35 and 1.76 for predicting no change", "least_change_taken_as_resolved": "0.95 eV"}, "conduction offset": {"bar": "missed, with a mean error in a change of 0.70 eV, against a bar of 0.35 and 1.42 for predicting no change", "least_change_taken_as_resolved": "0.95 eV"}}}, "known_limit": "Our DFT code often warns that a k-mesh, which is shifted off Γ, lacks the crystal's symmetry. For 107 bulk crystals with that warning, the HSE06 gaps were within 0.1 eV of VASP's. Its effect on the slabs is untested.", "warnings": ["Nothing tests how far the two crystals would react in time, or whether this interface could be grown. Other faces, endings or oxygen contents can give very different values."], "caution": "Some of these results are doubtful; see the notes after them.", "substrate": {"formula": "GeTe", "space_group": "R3m", "lattice_lengths_A": [4.177, 4.177, 10.751], "face": "(11-20)", "cells_in_the_ending": 1, "outer_planes_before_relaxing": "GeTe, GeTe at 2.1 Å", "on_the_relaxed_bare_face": "each element's outermost atom lies at a depth of 0.0 Å for Te and 0.2 Å for Ge", "hse06_gap_eV": 0.6, "r2scan_rvv10_gap_without_spin_orbit_coupling_eV": 0.55, "spin_orbit_coupling_included": true, "bare_ionisation_energy_eV": 4.65, "bare_electron_affinity_eV": 4.05}, "film": {"formula": "K3AuO", "space_group": "Pm-3m", "lattice_lengths_A": [5.185, 5.185, 5.185], "face": "(110)", "cells_in_the_ending": 1, "outer_planes_before_relaxing": "K, KAuO at 1.8 Å (the cut goes through a plane of K₂, and leaves it partly filled, with K)", "on_the_relaxed_bare_face": "each element's outermost atom lies at a depth of 0.0 Å for K, 1.4 Å for O and 1.6 Å for Au", "note": "The lattice lengths are the unstrained crystal's, and the bare levels the strained film's.", "hse06_gap_eV": 1.41, "r2scan_rvv10_gap_without_spin_orbit_coupling_eV": 0.65, "spin_orbit_coupling_included": true, "bare_ionisation_energy_eV": 2.44, "bare_electron_affinity_eV": 1.03}, "fit": "2 cells of K₃AuO(110) on 3 of GeTe(11-20), with [1-10] along [1-102], in 77.8 Å² and 126 atoms; the film is strained by +3.7% and −1.4% in the plane and −1.3% along its normal", "values": {"valence_offset_eV": -0.76, "conduction_offset_eV": 0.05, "work_of_separation_J_per_m2": 0.9, "shortest_distance_across_A": 1.73, "interface_dipole_eV": -2.97, "alignment": "between types I and II, as the two conduction edges are nearly level"}, "standard_errors": {}, "definitions": {"valence_offset_eV": "The film's valence edge less the substrate's.", "conduction_offset_eV": "The film's conduction edge less the substrate's.", "work_of_separation_J_per_m2": "The energy to part the interface into two relaxed slabs, with the film still strained.", "shortest_distance_across_A": "The shortest distance between an atom of the substrate and one of the film.", "interface_dipole_eV": "How far joining raises the film's levels against the substrate's, from where a common vacuum level puts them."}, "search": ["the learned potential PET-MAD, with D3's dispersion, relaxed 32 placings, and has a work of separation of 0.49 J/m² for this one", "GeTe ends, before relaxing and in one cell of its face, in GeTe, GeTe at 2.1 Å", "K₃AuO ends, before relaxing and in one cell of its face, in K, KAuO at 1.8 Å (the cut goes through a plane of K₂, and leaves it partly filled, with K)"], "other_endings": [], "bonding": "shortest distance across 1.73 Å (O–Ge, the film's atom first); contacts within 1.17 times their covalent radii and 0.7 Å of both atoms' shortest: O–Ge 1.3 per nm² at 1.73 Å, K–Te 9.0 per nm² at 3.28–3.73 Å, K–Ge 3.9 per nm² at 3.41–3.78 Å", "structure": {"cell_A": [[4.6, 6.002, 0.0], [-8.358, 6.002, 0.0], [0.0, 0.0, 57.6]], "symbols": "Ge Te Ge Te Ge Te Ge Te Ge Te Ge Te Ge Te Ge Te Ge Te Ge Te Ge Te Ge Te Ge Te Ge Te Ge Te Ge Te Ge Te Ge Te Ge Te Ge Te Ge Te Ge Te Ge Te Ge Te Ge Te Ge Te Ge Te Ge Te Ge Te Ge Te Ge Te Ge Te Ge Te K K Au O K K K Au O K K K Au O K K K Au O K K K Au O K K K Au O K K K Au O K K K Au O K K K Au O K K K Au O K K K Au O K K K Au O K", "substrate_atoms": 66, "positions_from_the_learned_potential_A": [[-4.34, 6.07, 7.07], [0.07, 8.76, 6.8], [-1.96, 8.94, 8.68], [-6.56, 5.78, 8.87], [-4.13, 6.08, 11.14], [0.1, 8.8, 11.06], [-1.76, 8.99, 13.13], [-6.51, 5.79, 13.13], [-4.06, 5.99, 15.22], [0.11, 8.8, 15.22], [-1.76, 8.99, 17.3], [-6.51, 5.79, 17.3], [-4.06, 5.99, 19.39], [0.11, 8.8, 19.39], [-1.76, 8.99, 21.48], [-6.51, 5.79, 21.48], [-4.14, 6.04, 23.46], [0.1, 8.78, 23.57], [-1.87, 8.88, 25.78], [-6.53, 5.73, 25.77], [-4.31, 6.06, 27.53], [0.05, 8.68, 27.76], [4.3, 6.07, 7.07], [-4.25, 8.76, 6.8], [2.08, 2.94, 8.68], [2.08, 5.78, 8.87], [-0.09, 0.08, 11.14], [-4.22, 8.8, 11.06], [2.28, 2.99, 13.13], [2.13, 5.79, 13.13], [4.58, 5.99, 15.22], [-4.21, 8.8, 15.22], [2.28, 2.99, 17.3], [2.13, 5.79, 17.3], [4.58, 5.99, 19.39], [-4.21, 8.8, 19.39], [2.28, 2.99, 21.48], [2.13, 5.79, 21.48], [4.5, 6.05, 23.46], [-4.23, 8.78, 23.58], [2.16, 2.89, 25.8], [2.1, 5.73, 25.76], [4.34, 5.95, 27.63], [-4.19, 8.73, 27.72], [-0.02, 6.07, 7.07], [-0.21, 2.76, 6.8], [-2.24, 2.94, 8.68], [-2.24, 5.78, 8.87], [0.19, 6.08, 11.14], [-0.18, 2.79, 11.06], [-2.04, 2.99, 13.13], [-2.19, 5.79, 13.13], [0.26, 5.99, 15.22], [-0.17, 2.79, 15.22], [-2.04, 2.99, 17.3], [-2.19, 5.79, 17.3], [0.26, 5.99, 19.39], [-0.17, 2.79, 19.39], [-2.04, 2.99, 21.48], [-2.19, 5.79, 21.48], [0.21, 6.03, 23.47], [-0.2, 2.78, 23.58], [-2.25, 2.86, 25.79], [-2.23, 5.72, 25.75], [0.02, 5.99, 27.58], [-0.26, 2.66, 27.71], [-0.08, 7.49, 50.8], [0.56, 4.03, 49.42], [2.9, 7.16, 49.22], [-1.26, 5.91, 49.38], [-2.56, 4.22, 47.78], [-0.26, 7.2, 47.39], [-1.51, 1.33, 45.78], [0.79, 4.33, 45.78], [-3.6, 2.83, 45.78], [-0.15, 7.33, 43.97], [-2.45, 4.33, 43.97], [0.79, 4.33, 42.16], [-1.51, 1.33, 42.16], [-1.3, 5.83, 42.16], [-2.45, 4.33, 40.35], [-0.15, 7.33, 40.35], [-1.51, 1.33, 38.54], [0.79, 4.33, 38.54], [-3.6, 2.83, 38.54], [-0.15, 7.33, 36.73], [-2.45, 4.33, 36.73], [0.8, 4.37, 34.9], [-1.54, 1.27, 35.02], [-1.31, 5.85, 34.98], [-2.56, 4.22, 33.3], [-0.26, 7.27, 32.92], [2.82, 7.05, 30.84], [0.6, 4.24, 31.57], [-3.57, 2.92, 31.37], [-2.33, 4.5, 29.89], [-4.26, 10.49, 50.8], [-3.62, 7.03, 49.42], [-1.28, 10.16, 49.22], [-5.44, 8.91, 49.38], [-6.74, 7.22, 47.78], [-4.44, 10.2, 47.39], [-5.69, 4.33, 45.78], [-3.39, 7.33, 45.78], [-7.78, 5.83, 45.78], [-4.33, 10.34, 43.97], [-6.63, 7.33, 43.97], [-3.39, 7.33, 42.16], [-5.69, 4.33, 42.16], [-5.48, 8.84, 42.16], [-6.63, 7.33, 40.35], [-4.33, 10.34, 40.35], [-5.69, 4.33, 38.54], [-3.39, 7.33, 38.54], [-7.78, 5.83, 38.54], [-4.33, 10.34, 36.73], [-6.63, 7.33, 36.73], [-3.37, 7.38, 34.9], [-5.73, 4.28, 35.04], [-5.49, 8.84, 34.94], [-6.76, 7.15, 33.29], [-4.48, 10.24, 32.84], [-1.38, 9.98, 30.8], [-3.5, 7.14, 31.57], [-7.76, 5.9, 31.26], [-6.42, 7.65, 30.09]], "relaxed_positions_A": [[-4.34, 6.07, 7.07], [0.07, 8.76, 6.8], [-1.96, 8.94, 8.68], [-6.56, 5.78, 8.87], [-4.13, 6.08, 11.14], [0.1, 8.8, 11.06], [-1.76, 8.99, 13.13], [-6.51, 5.79, 13.13], [-4.06, 5.99, 15.22], [0.11, 8.8, 15.22], [-1.76, 8.99, 17.3], [-6.51, 5.79, 17.3], [-4.06, 5.99, 19.39], [0.11, 8.8, 19.39], [-1.76, 8.99, 21.48], [-6.51, 5.79, 21.48], [-4.16, 6.03, 23.45], [0.13, 8.78, 23.52], [-1.83, 8.94, 25.67], [-6.51, 5.75, 25.85], [-4.27, 6.08, 27.43], [0.07, 8.66, 27.63], [4.3, 6.07, 7.07], [-4.25, 8.76, 6.8], [2.08, 2.94, 8.68], [2.08, 5.78, 8.87], [-0.09, 0.08, 11.14], [-4.22, 8.8, 11.06], [2.28, 2.99, 13.13], [2.13, 5.79, 13.13], [4.58, 5.99, 15.22], [-4.21, 8.8, 15.22], [2.28, 2.99, 17.3], [2.13, 5.79, 17.3], [4.58, 5.99, 19.39], [-4.21, 8.8, 19.39], [2.28, 2.99, 21.48], [2.13, 5.79, 21.48], [4.58, 6.04, 23.53], [-4.24, 8.77, 23.55], [2.11, 2.92, 25.75], [2.01, 5.73, 25.64], [4.51, 5.84, 28.42], [-4.15, 8.75, 27.58], [-0.02, 6.07, 7.07], [-0.21, 2.76, 6.8], [-2.24, 2.94, 8.68], [-2.24, 5.78, 8.87], [0.19, 6.08, 11.14], [-0.18, 2.79, 11.06], [-2.04, 2.99, 13.13], [-2.19, 5.79, 13.13], [0.26, 5.99, 15.22], [-0.17, 2.79, 15.22], [-2.04, 2.99, 17.3], [-2.19, 5.79, 17.3], [0.26, 5.99, 19.39], [-0.17, 2.79, 19.39], [-2.04, 2.99, 21.48], [-2.19, 5.79, 21.48], [0.21, 6.01, 23.5], [-0.17, 2.75, 23.57], [-2.17, 2.81, 25.82], [-2.21, 5.72, 25.64], [-0.01, 5.94, 27.43], [-0.29, 2.7, 27.79], [-0.13, 7.56, 50.82], [0.51, 4.1, 49.44], [2.85, 7.23, 49.23], [-1.31, 5.98, 49.4], [-2.61, 4.29, 47.8], [-0.31, 7.27, 47.4], [-1.56, 1.4, 45.8], [0.74, 4.4, 45.8], [-3.65, 2.9, 45.8], [-0.2, 7.41, 43.99], [-2.5, 4.4, 43.99], [0.74, 4.4, 42.18], [-1.56, 1.4, 42.18], [-1.35, 5.9, 42.18], [-2.5, 4.4, 40.37], [-0.2, 7.41, 40.37], [-1.56, 1.4, 38.56], [0.74, 4.4, 38.56], [-3.65, 2.9, 38.56], [-0.2, 7.41, 36.75], [-2.5, 4.4, 36.75], [0.74, 4.47, 34.98], [-1.48, 1.29, 34.94], [-1.36, 5.92, 34.99], [-2.59, 4.29, 33.29], [-0.33, 7.4, 33.01], [2.11, 7.18, 30.37], [0.64, 4.37, 31.66], [-3.68, 3.06, 31.39], [-2.38, 4.65, 29.88], [-4.31, 10.56, 50.82], [-3.67, 7.1, 49.44], [-1.33, 10.23, 49.23], [-5.49, 8.98, 49.4], [-6.79, 7.29, 47.8], [-4.49, 10.27, 47.4], [-5.74, 4.4, 45.8], [-3.44, 7.41, 45.8], [-7.83, 5.9, 45.8], [-4.38, 10.41, 43.99], [-6.68, 7.41, 43.99], [-3.44, 7.41, 42.18], [-5.74, 4.4, 42.18], [-5.53, 8.91, 42.18], [-6.68, 7.41, 40.37], [-4.38, 10.41, 40.37], [-5.74, 4.4, 38.56], [-3.44, 7.41, 38.56], [-7.83, 5.9, 38.56], [-4.38, 10.41, 36.75], [-6.68, 7.41, 36.75], [-3.41, 7.44, 34.99], [-5.89, 4.4, 34.93], [-5.56, 8.89, 34.86], [-6.7, 7.33, 33.28], [-4.55, 10.3, 33.01], [-1.34, 9.84, 30.52], [-3.56, 7.32, 31.66], [-7.7, 5.89, 29.98], [-6.26, 8.02, 29.98]], "largest_force_eV_per_A": 0.043}, "notes_on_the_results": {"warnings": ["K₃AuO's bare levels, and so the dipole, are those of its partly filled plane, and may be far from a real surface's. So may the line-up, where the crystals hardly bond.", "The joined cell has rearranged, moving an atom of O in K₃AuO by 1.3 Å, and another search could end elsewhere.", "The crystals have begun to react or mix, and the values include that. These atoms have lost at least half of their shortest bonds to their own crystal, and are bonded to the other: 1 K of K₃AuO (from O to Ge) and 1 O of K₃AuO (from K to Ge).", "The comparison with measurements had no search of the whole zone, and took every spin–orbit shift from r²SCAN, so it doesn't test how the edges of GeTe are found here."]}, "run_times": ["structure search with the learned potential PET-MAD and D3 (126 atoms): 154 s on 16 vCPUs (AMD EPYC).", "r²SCAN+rVV10 potentials and edges of a bulk crystal in our DFT code, 2 runs (2 to 5 atoms): 5 to 11 s each on 16 vCPUs (AMD EPYC).", "HSE06 band edges of a bulk crystal in our DFT code, 2 runs (2 to 5 atoms): 5 to 11 s each on 16 vCPUs (AMD EPYC).", "r²SCAN+rVV10 relaxation of a slab in our DFT code, 3 runs (60 to 126 atoms): 101 to 731 s each on 16 vCPUs (Intel Xeon).", "r²SCAN+rVV10 single point of a slab in our DFT code, 3 runs (60 to 126 atoms): 50 to 219 s each on 16 vCPUs (Intel Xeon).", "HSE06 band edges of GeTe, at listed points and over the zone, in our DFT code (2 atoms): 11 s on 16 vCPUs (AMD EPYC).", "HSE06 band edges of GeTe over the zone, without and with spin–orbit coupling, each started from r²SCAN, in our DFT code (2 atoms): 110 s on 16 vCPUs (Intel Xeon).", "HSE06 band edges of K₃AuO, at listed points and over the zone, in our DFT code (5 atoms): 10 s on 16 vCPUs (AMD EPYC)."]}